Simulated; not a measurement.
{"formula": "RaAs", "space_group": "P-62m", "property": "orbital make-up of the electronic states", "method": {"name": "r²SCAN+rVV10, with Löwdin's projections of the states", "program": "our DFT code", "known_error": "In our tests on 61 crystals, our DFT code and VASP agreed within 0.05 eV on a centre and 1 point on a share nine times in ten, but another choice of orbitals often changes a share by 10 to 60% of itself, and typically moves a centre by 0.1 eV, or by 0.3 for an early metal's d and 0.7 for a metal's p."}, "notes": ["Our DFT code projects the states on free atoms' orbitals, made orthogonal by Löwdin's method, and our own script averages over energy, so counts and shares are approximate.", "A shell's centre is the mean energy of the middle 80% of its filled states, over all its element's atoms, and its marks are the means around their 10% and 90% points. Its count includes its share of the bonds, so a formally empty shell has one too.", "Energies are from the valence-band top, and states are counted down to −17 eV. A shell may have gaps between its marks, so its centre is a mean and needn't be a level. Weight in a distant band can pull a mark far out, and the centre too.", "The shares of the highest filled and the lowest empty state are means over any states that are degenerate with them. Those within 0.3 eV can differ, since a flatter band nearby can outweigh that state.", "The rest of the states lies in shells that aren't named, such as most elements' outer s, or in no orbital, as between the atoms. Most metals' empty p shells aren't projected on, so their neighbours' counts and shares take in part of that weight.", "The empty d shell of Ra is projected on for the shares, and not for the counts.", "The d shell of Ra is wide enough to take in part of the neighbours' states, so its weight in the filled states can be too high.", "The values leave out spin–orbit coupling.", "The remaining notes are on the crystal's structure and ground state.", "Nearly all the compounds of Ra from which the hull is built are copies of like elements' compounds, so a missing competing phase is likelier than usual."], "caution": "The crystal's structure or ground state is in some doubt; see the notes after the results.", "values": {"filled_shells": {"As 4s": {"electrons_per_atom": 1.8, "centre_eV": -9.59, "lower_mark_eV": -12.5, "upper_mark_eV": -7.9}, "As 4p": {"electrons_per_atom": 4.5, "centre_eV": -1.52, "lower_mark_eV": -4.5, "upper_mark_eV": -0.2}}, "shares_within_0.3_eV_of_the_valence_band_top_percent": {"As 4p": 74, "Ra 6d": 19, "the rest": 6}, "shares_within_0.3_eV_of_the_conduction_band_bottom_percent": {"Ra 6d": 37, "As 4p": 33, "As 4s": 15, "the rest": 15}, "shares_of_the_highest_filled_state_percent": {"As 4p": 79, "Ra 6d": 14, "the rest": 7}, "shares_of_the_lowest_empty_state_percent": {"Ra 6d": 38, "As 4p": 28, "As 4s": 16, "the rest": 18}}, "structure": {"cell": {"a": 8.938, "c": 6.73}, "sites": [["Ra", "3f", 0.3035, 0, 0], ["Ra", "3g", 0.6397, 0, 0.5], ["As", "2e", 0, 0, 0.3155], ["As", "4h", "1/3", "2/3", 0.1909]], "relaxed_in": "r²SCAN+rVV10", "starting_structure": "a guess, made by putting other elements into another crystal's structure, with its cell estimated from like compounds, by learned potentials and a fit to DFT's volumes"}, "ground_state": {"method": "r²SCAN+rVV10", "program": "our DFT code", "energy_above_hull_meV_per_atom": 14, "magnetic_order": "none"}, "notes_on_the_results": {"notes": ["The remaining notes are on the crystal's structure and ground state.", "An estimate puts this formula's other structure higher. It rests on a stored DFT result in our DFT code's r²SCAN, shifted by a fit to the scale of our DFT code's r²SCAN+rVV10. Only the shift depends on a structure that a learned potential relaxed.", "In r²SCAN+rVV10, a gap as narrow as this crystal's is often half the real one, or less."]}, "run_times": {"this_property": ["Our DFT code, r²SCAN+rVV10 single point with density of states, 2 runs (12 atoms, 80 k-points, 441-point k-mesh for the density of states): 64 to 74 s each on 16 vCPUs (Intel Xeon).", "Of these, the runs added for the analysis of the shells (methods run: r²SCAN+rVV10) used 20 vCPU-minutes.", "Of these, the runs added for the analysis of the band edges (methods run: r²SCAN+rVV10) used 17 vCPU-minutes.", "A calculation may also rest on runs that weren't added for it."]}}